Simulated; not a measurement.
{"material": "Pm-3m FeNi₃(110) on Pm-3m BaSnO₃(110)", "family": "metals on semiconductors and insulators", "design": {"substrate": "BaSnO3", "film": "FeNi3", "fit": 1}, "method": "One abrupt interface between two stoichiometric slabs in vacuum, at 0 K, with the film strained to the substrate. Indices are on the axes of each space group's standard setting. Each crystal was relaxed beforehand in r²SCAN+rVV10 in VASP. The learned potential PET-MAD ranked its faces and endings, and with D3 chose the arrangement, and but for magnetic metals and some other magnets set the film's thinning and inner displacements and each slab's far face, which DFT holds as they are. r²SCAN+rVV10 in our DFT code (PAW, 480 eV, dipole correction) relaxed up to 6 Å on each side of the interface, and the same atoms of each slab alone, for up to three pairs of endings. The values are those of the pair with the highest work of separation less the cost of its two cuts, which is the potential's less what the bare slabs gain in DFT. Band edges are those of the unstrained bulk crystals in HSE06, plus any spin–orbit shift from r²SCAN in VASP, lined up by the atoms' potentials in each slab's middle, and followed to the interface along any field there.", "check_against_measurements": {"summary": "The barriers were compared with published measurements on 249 pairs, whatever face was measured and with a pair's two barriers related by its measured gap, and were 0.45 eV off for electrons and 0.53 for holes (root mean square), with the largest misses on wide gaps. Their differences between two substrates under one metal beat predicting none, though for electrons only narrowly without the gaps of over 5 eV, but those between two metals on one substrate didn't: they were 0.44 eV off against 0.38, though 70% of those measured at 0.2 eV or more had the right sign. The works were compared with those of 62 pairs, mostly from liquid drops on ceramics or glass and then raised by 28% (the median by which the solid metals' calculated surface energies exceed their liquids' measured surface tensions), and were 0.76 J/m² too high on average, most of all on nitrides, SiC and diamond, and their differences were worse than predicting none (1.04 against 0.54 J/m²). The dipole is unchecked. Where two metals' barriers were calculated to differ by 0.65 eV or more, the measured difference was typically a third of that, so a ranking of metals is the calculation's, and may not hold in real contacts. The 25 electron barriers that were calculated at 0.6 eV or less, with 1.5 eV or more for holes, were 0.5 eV too low on average. About a fifth of the library was added after this comparison: most of its magnets, ordered alloys and semimetals, every crystal of over 24 atoms, and those with Pr, Nd or a noble gas. Eleven electron barriers with those metals, seven of them Cr's, were then 0.77 eV off, or 0.43 without Cr on BN, which was 2.2 eV too low. Three more were stopped unfinished.", "properties": {"electron barrier": {"bar": "missed, with an error in a change of substrate of 0.63 eV, against a bar of 0.40 and 1.31 for predicting no change", "least_change_taken_as_resolved": "0.65 eV"}, "hole barrier": {"bar": "missed, with an error in a change of substrate of 0.80 eV, against a bar of 0.40 and 1.71 for predicting no change", "least_change_taken_as_resolved": "0.8 eV"}}, "failed": {"a barrier's change between two metals on one substrate": "an error of 0.44 eV, against a bar of 0.40 and 0.38 for predicting no change", "work of separation": "an error in a change of 1.04 J/m², against a bar of 0.45 and 0.54 for predicting no change"}}, "known_limit": "Against measurements of liquid metals on crystals with a gap, this method's works of separation did worse than predicting no change. They are those of ideal, clean faces, and can be many times the measured ones, above all on diamond, SiC and nitrides.", "warnings": ["Nothing tests how far the two crystals would react in time, or whether this interface could be grown. Other faces, endings or oxygen contents can give very different values."], "caution": "Some of these results are doubtful; see the notes after them.", "substrate": {"formula": "BaSnO3", "space_group": "Pm-3m", "lattice_lengths_A": [4.123, 4.123, 4.123], "face": "(110)", "cells_in_the_ending": 1, "outer_planes_before_relaxing": "O, BaSnO at 1.5 Å, O₂ at 2.9 Å (the cut goes through a plane of O₂, and leaves it partly filled, with O)", "on_the_relaxed_bare_face": "each element's outermost atom lies at a depth of 0.0 Å for O, 1.0 Å for Ba and 1.2 Å for Sn", "hse06_gap_eV": 2.58, "r2scan_rvv10_gap_without_spin_orbit_coupling_eV": 1.63, "spin_orbit_coupling_included": true, "bare_ionisation_energy_eV": 7.59, "bare_electron_affinity_eV": 5.0}, "film": {"formula": "FeNi3", "space_group": "Pm-3m", "lattice_lengths_A": [3.505, 3.505, 3.505], "face": "(110)", "cells_in_the_ending": 1, "outer_planes_before_relaxing": "Ni₂, FeNi at 1.2 Å, Ni₂ at 2.5 Å", "on_the_relaxed_bare_face": "each element's outermost atom lies at a depth of 0.0 Å for Ni and 1.2 Å for Fe", "note": "The lattice lengths are the unstrained crystal's, and the bare levels the strained film's.", "bare_work_function_eV": 4.7}, "fit": "3 cells of FeNi₃(110) on 2 of BaSnO₃(110), with [1-11] along [1-10], in 48.1 Å² and 130 atoms; the film is strained by −3.9% and −3.9% in the plane and +4.3% along its normal", "values": {"electron_barrier_eV": -0.49, "hole_barrier_eV": 3.07, "work_of_separation_J_per_m2": 2.13, "shortest_distance_across_A": 1.89, "interface_dipole_eV": 0.18}, "standard_errors": {"work_of_separation_J_per_m2": 0.01, "electron_barrier_eV": 0.49, "hole_barrier_eV": 0.49, "interface_dipole_eV": 0.59, "shortest_distance_across_A": 0.06}, "definitions": {"electron_barrier_eV": "The substrate's conduction edge less the Fermi level.", "hole_barrier_eV": "The Fermi level less the substrate's valence edge.", "work_of_separation_J_per_m2": "The energy to part the interface into two relaxed slabs, with the film still strained.", "shortest_distance_across_A": "The shortest distance between an atom of the substrate and one of the film.", "interface_dipole_eV": "How far joining raises the film's levels against the substrate's, from where a common vacuum level puts them.", "standard_errors": "Rough allowances for tied endings, a field in a slab, charge in r²SCAN's bands or a semimetal's gap on the k-mesh. They aren't statistical, and leave out the method's own error."}, "search": ["the learned potential PET-MAD, with D3's dispersion, relaxed 32 placings of 2 pairs of endings, and has a work of separation of 2.21 J/m² for this one", "BaSnO₃ ends, before relaxing and in one cell of its face, in O, BaSnO at 1.5 Å, O₂ at 2.9 Å (the cut goes through a plane of O₂, and leaves it partly filled, with O)", "FeNi₃ ends, before relaxing and in one cell of its face, in Ni₂, FeNi at 1.2 Å, Ni₂ at 2.5 Å", "the potential has no spin, and was given Cr in place of Fe", "in the search, ferromagnetic FeNi₃ kept its bulk's structure throughout"], "other_endings": ["in the same DFT with FeNi₃ ending in FeNi, Ni₂ at 1.2 Å, FeNi at 2.5 Å, which ranks 0.01 J/m² behind: electron barrier −0.35 eV, hole barrier 2.94 eV, dipole −0.48 eV and work of separation 2.12 J/m², with a bare work function of 4.17 eV for FeNi₃ and Fe–O nearest across (its joined cell's furthest atom, of O, moved 2.13 Å; less sure, for charge in r²SCAN's own bands, a negative barrier, a rearranged joined cell and the start of a reaction or of mixing)", "another pair of endings ties with the first, in this ranking or in the potential's alone, so its values could have come first"], "bonding": "shortest distance across 1.89 Å (Ni–O, the film's atom first); contacts within 1.17 times their covalent radii and 0.7 Å of both atoms' shortest: Ni–O 12.5 per nm² at 1.89–2.18 Å", "structure": {"cell_A": [[0.0, 5.831, 0.0], [-8.247, 0.0, 0.0], [0.0, 0.0, 46.08]], "symbols": "O Ba Sn O O O Ba Sn O O O Ba Sn O O O Ba Sn O O O Ba Sn O O O Ba Sn O O O Ba Sn O O O Ba Sn O O O Ba Sn O O O Ba Sn O O O Ba Sn O O O Ba Sn O O O Ba Sn O O O Ba Sn O O Fe Ni Ni Ni Fe Ni Ni Ni Fe Ni Ni Ni Fe Ni Ni Ni Fe Ni Ni Ni Fe Ni Ni Ni Fe Ni Ni Ni Fe Ni Ni Ni Fe Ni Ni Ni Fe Ni Ni Ni Fe Ni Ni Ni Fe Ni Ni Ni Fe Ni Ni Ni Fe Ni Ni Ni Fe Ni Ni Ni", "substrate_atoms": 70, "positions_from_the_learned_potential_A": [[-2.06, 4.47, 6.61], [-4.12, 5.68, 7.62], [-2.06, 2.97, 7.86], [-4.12, 2.62, 7.77], [-2.06, 1.3, 9.06], [-2.07, 4.23, 9.43], [-4.13, 2.89, 10.74], [-2.06, 5.83, 10.7], [-4.12, 0.02, 10.69], [-2.06, 4.37, 12.17], [-2.06, 1.46, 12.17], [-4.12, 0.0, 13.62], [-2.06, 2.92, 13.62], [-4.12, 2.92, 13.62], [-2.06, 1.46, 15.08], [-2.06, 4.37, 15.08], [-4.12, 2.92, 16.54], [-2.06, 0.0, 16.54], [-4.12, 0.0, 16.54], [-2.06, 4.37, 18.0], [-2.06, 1.46, 18.0], [-4.12, 0.0, 19.45], [-2.06, 2.92, 19.45], [-4.12, 2.92, 19.45], [-2.06, 1.46, 20.91], [-2.06, 4.37, 20.91], [-4.12, 2.91, 22.29], [-2.06, 5.83, 22.35], [-4.12, 5.83, 22.4], [-2.05, 4.28, 23.82], [-2.06, 1.45, 23.88], [-4.12, 0.05, 25.14], [-2.05, 2.95, 25.42], [-4.17, 2.77, 25.76], [-2.07, 4.95, 26.46], [-6.18, 4.47, 6.61], [-8.25, 5.68, 7.62], [-6.18, 2.97, 7.86], [-8.25, 2.62, 7.77], [-6.18, 1.3, 9.06], [-6.19, 4.23, 9.43], [-0.0, 2.89, 10.74], [-6.19, 5.83, 10.7], [-0.0, 0.02, 10.69], [-6.18, 4.37, 12.17], [-6.18, 1.46, 12.17], [0.0, 0.0, 13.62], [-6.18, 2.92, 13.62], [0.0, 2.92, 13.62], [-6.18, 1.46, 15.08], [-6.18, 4.37, 15.08], [0.0, 2.92, 16.54], [-6.18, 0.0, 16.54], [0.0, 0.0, 16.54], [-6.18, 4.37, 18.0], [-6.18, 1.46, 18.0], [0.0, 0.0, 19.45], [-6.18, 2.92, 19.45], [0.0, 2.92, 19.45], [-6.18, 1.46, 20.91], [-6.18, 4.37, 20.91], [-0.01, 2.91, 22.29], [-6.18, 0.0, 22.35], [-8.24, 0.0, 22.4], [-6.19, 4.3, 23.79], [-6.19, 1.46, 23.91], [-0.01, 0.04, 25.13], [-6.18, 3.0, 25.38], [-8.2, 2.72, 25.79], [-6.22, 4.93, 26.43], [-3.77, 0.35, 39.47], [-2.4, 2.29, 39.47], [-4.46, 2.29, 38.17], [-5.83, 0.35, 38.17], [-5.15, 4.24, 36.88], [-3.77, 0.35, 36.88], [-5.83, 0.35, 35.59], [-4.46, 2.29, 35.59], [-3.77, 0.35, 34.3], [-5.15, 4.24, 34.3], [-4.46, 2.29, 33.0], [-5.83, 0.35, 33.0], [-5.15, 4.24, 31.71], [-3.77, 0.35, 31.71], [-5.83, 0.35, 30.42], [-4.46, 2.29, 30.42], [-3.77, 0.35, 29.12], [-5.15, 4.24, 29.12], [-4.46, 2.29, 27.83], [-5.83, 0.35, 27.83], [-6.52, 2.29, 39.47], [-5.15, 4.24, 39.47], [-7.21, 4.24, 38.17], [-0.34, 2.29, 38.17], [-7.9, 0.35, 36.88], [-6.52, 2.29, 36.88], [-0.34, 2.29, 35.59], [-7.21, 4.24, 35.59], [-6.52, 2.29, 34.3], [-7.9, 0.35, 34.3], [-7.21, 4.24, 33.0], [-0.34, 2.29, 33.0], [-7.9, 0.35, 31.71], [-6.52, 2.29, 31.71], [-0.34, 2.29, 30.42], [-7.21, 4.24, 30.42], [-6.52, 2.29, 29.12], [-7.9, 0.35, 29.12], [-7.21, 4.24, 27.83], [-0.34, 2.29, 27.83], [-1.02, 4.24, 39.47], [-7.9, 0.35, 39.47], [-1.71, 0.35, 38.17], [-3.08, 4.24, 38.17], [-2.4, 2.29, 36.88], [-1.02, 4.24, 36.88], [-3.08, 4.24, 35.59], [-1.71, 0.35, 35.59], [-1.02, 4.24, 34.3], [-2.4, 2.29, 34.3], [-1.71, 0.35, 33.0], [-3.08, 4.24, 33.0], [-2.4, 2.29, 31.71], [-1.02, 4.24, 31.71], [-3.08, 4.24, 30.42], [-1.71, 0.35, 30.42], [-1.02, 4.24, 29.12], [-2.4, 2.29, 29.12], [-1.71, 0.35, 27.83], [-3.08, 4.24, 27.83]], "relaxed_positions_A": [[-2.06, 4.47, 6.61], [-4.12, 5.68, 7.62], [-2.06, 2.97, 7.86], [-4.12, 2.62, 7.77], [-2.06, 1.3, 9.06], [-2.07, 4.23, 9.43], [-4.13, 2.89, 10.74], [-2.06, 5.83, 10.7], [-4.12, 0.02, 10.69], [-2.06, 4.37, 12.17], [-2.06, 1.46, 12.17], [-4.12, 0.0, 13.62], [-2.06, 2.92, 13.62], [-4.12, 2.92, 13.62], [-2.06, 1.46, 15.08], [-2.06, 4.37, 15.08], [-4.12, 2.92, 16.54], [-2.06, 0.0, 16.54], [-4.12, 0.0, 16.54], [-2.06, 4.37, 18.0], [-2.06, 1.46, 18.0], [-4.12, 0.0, 19.45], [-2.06, 2.92, 19.45], [-4.12, 2.92, 19.45], [-2.06, 1.46, 20.91], [-2.06, 4.37, 20.91], [-4.12, 2.9, 22.36], [-2.06, 5.82, 22.38], [-4.13, 5.82, 22.37], [-2.05, 4.27, 23.81], [-2.08, 1.43, 23.86], [-4.12, 0.03, 25.16], [-2.05, 2.96, 25.46], [-4.14, 2.79, 25.7], [-2.1, 4.9, 26.48], [-6.18, 4.47, 6.61], [-8.25, 5.68, 7.62], [-6.18, 2.97, 7.86], [-8.25, 2.62, 7.77], [-6.18, 1.3, 9.06], [-6.19, 4.23, 9.43], [-0.0, 2.89, 10.74], [-6.19, 5.83, 10.7], [-0.0, 0.02, 10.69], [-6.18, 4.37, 12.17], [-6.18, 1.46, 12.17], [0.0, 0.0, 13.62], [-6.18, 2.92, 13.62], [0.0, 2.92, 13.62], [-6.18, 1.46, 15.08], [-6.18, 4.37, 15.08], [0.0, 2.92, 16.54], [-6.18, 0.0, 16.54], [0.0, 0.0, 16.54], [-6.18, 4.37, 18.0], [-6.18, 1.46, 18.0], [0.0, 0.0, 19.45], [-6.18, 2.92, 19.45], [0.0, 2.92, 19.45], [-6.18, 1.46, 20.91], [-6.18, 4.37, 20.91], [-0.0, 2.9, 22.36], [-6.18, -0.01, 22.37], [-8.24, -0.01, 22.37], [-6.18, 4.28, 23.79], [-6.18, 1.44, 23.88], [-0.02, 0.03, 25.16], [-6.17, 3.0, 25.42], [-8.2, 2.76, 25.67], [-6.25, 4.92, 26.46], [-3.77, 0.35, 39.42], [-2.4, 2.29, 39.42], [-4.46, 2.29, 38.13], [-5.84, 0.35, 38.13], [-5.15, 4.24, 36.84], [-3.77, 0.35, 36.84], [-5.84, 0.35, 35.55], [-4.46, 2.29, 35.55], [-3.77, 0.35, 34.25], [-5.15, 4.24, 34.25], [-4.46, 2.3, 32.97], [-5.84, 0.35, 32.98], [-5.15, 4.24, 31.7], [-3.77, 0.36, 31.71], [-5.84, 0.36, 30.42], [-4.46, 2.29, 30.4], [-3.8, 0.39, 29.13], [-5.12, 4.23, 29.22], [-4.44, 2.32, 27.79], [-5.83, 0.31, 27.89], [-6.52, 2.29, 39.42], [-5.15, 4.24, 39.42], [-7.21, 4.24, 38.13], [-0.34, 2.29, 38.13], [-7.9, 0.35, 36.84], [-6.52, 2.29, 36.84], [-0.34, 2.29, 35.55], [-7.21, 4.24, 35.55], [-6.52, 2.29, 34.25], [-7.9, 0.35, 34.25], [-7.21, 4.24, 32.98], [-0.34, 2.29, 32.97], [-7.9, 0.35, 31.69], [-6.52, 2.3, 31.69], [-0.33, 2.3, 30.38], [-7.22, 4.23, 30.43], [-6.5, 2.27, 29.06], [-7.91, 0.37, 29.14], [-7.14, 4.25, 27.99], [-0.34, 2.34, 27.78], [-1.03, 4.24, 39.42], [-7.9, 0.35, 39.42], [-1.71, 0.35, 38.13], [-3.09, 4.24, 38.13], [-2.4, 2.29, 36.84], [-1.03, 4.24, 36.84], [-3.09, 4.24, 35.55], [-1.71, 0.35, 35.55], [-1.03, 4.24, 34.25], [-2.4, 2.29, 34.25], [-1.71, 0.35, 32.98], [-3.08, 4.24, 32.99], [-2.39, 2.29, 31.68], [-1.03, 4.24, 31.71], [-3.08, 4.24, 30.45], [-1.72, 0.35, 30.42], [-1.0, 4.24, 29.13], [-2.39, 2.3, 29.12], [-1.76, 0.38, 27.86], [-3.07, 4.28, 27.98]], "largest_force_eV_per_A": 0.069}, "notes_on_the_results": {"warnings": ["BaSnO₃'s bare levels, and so the dipole, are those of its partly filled plane, and may be far from a real surface's. So may the line-up, where the crystals hardly bond.", "The Fermi level has reached r²SCAN's own conduction band, whose carriers hold it back, so the barriers are less sure. The edges are read just behind the relaxed atoms.", "A negative barrier's size isn't reliable, since the edges were corrected after the charge had settled, and the k-mesh misses the band's extremum. It means that there is little or no barrier, and that the other is about the gap."]}, "run_times": ["structure search with the learned potential PET-MAD and D3 (130 atoms): 397 s on 16 vCPUs (AMD EPYC).", "r²SCAN+rVV10 potentials and edges of a bulk crystal in our DFT code (5 atoms): 8 s on 16 vCPUs (AMD EPYC).", "HSE06 band edges of a bulk crystal in our DFT code (5 atoms): 6 s on 16 vCPUs (AMD EPYC).", "r²SCAN+rVV10 relaxation of a slab in our DFT code, 5 runs (60 to 130 atoms): 105 to 1,440 s each on 16 vCPUs (AMD EPYC, Intel Xeon).", "r²SCAN+rVV10 single point of a slab in our DFT code, 2 runs (130 atoms): 390 to 520 s each on 60 vCPUs (AMD EPYC, Intel Xeon).", "r²SCAN+rVV10 single point of a slab in our DFT code, 3 runs (60 to 70 atoms): 89 to 153 s each on 16 vCPUs (AMD EPYC, Intel Xeon)."]}